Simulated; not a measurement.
{"formula": "Ba2SnTe2S2", "space_group": "P2_1/m", "property": "Seebeck coefficient against doping and temperature", "of": {"carriers": "holes"}, "method": {"name": "Boltzmann equation at a constant relaxation time, on r²SCAN's bands with spin–orbit coupling and without rVV10", "program": "The DFT code and BoltzTraP2 26.3.1", "known_error": "In our tests on 18 doped crystals with gaps under 1 eV in r²SCAN, it missed 76 measured coefficients by 24 μV/K in the median, and nine in ten by under 100. Our checks add no k-points between the lines that a note describes, so a value can occasionally be off by several times what they show, above all where many bands cross near an edge, as in a supercell."}, "notes": ["Each mass is that of one parabolic band with as many holes and the same conductivity or Seebeck coefficient. Those are of the holes alone, and count the undoped crystal's own among them.", "The values without an axis are for grains of all orientations side by side. In so low a symmetry the axes are the conductivity's principal ones, which are found anew at each doping and temperature.", "While one sign of carrier conducts, the coefficient depends on how the relaxation time changes with energy, and not on its length. The second set of values has scattering in proportion to the density of states, which in doped crystals missed measurements by more, nearly always falling short, and sometimes had the wrong sign.", "The highest power factor is sought among the dopings of 10¹⁷ to 10²¹ per cm³ that give the coefficient the carriers' own sign, and leave the Fermi level within 0.5 eV of the gap.", "Doping only moves the Fermi level in the static crystal's bands, which is crude at 10²¹ per cm³. Phonon drag and polarons are left out, and whether the crystal can be so doped or so heated isn't calculated.", "The remaining notes are on the crystal's structure and ground state.", "Without spin–orbit coupling, a narrow gap in r²SCAN+rVV10 of a compound of Sb, Te, Hg or Tl can be too wide as well as too narrow."], "caution": "Some of these results are doubtful; see the notes after them.", "values": {"net_doping_per_cm3": [1e+18, 1e+19, 1e+20, 1e+21], "seebeck_coefficient_microvolt_per_K": {"300 K": [428, 237, 89, 21], "600 K": [531, 336, 159, 46], "900 K": [489, 396, 210, 71]}, "seebeck_coefficient_with_scattering_by_density_of_states_microvolt_per_K": {"300 K": [367, 179, 42, -14], "600 K": [461, 266, 93, -10], "900 K": [405, 320, 136, 1]}, "seebeck_coefficient_by_axis_microvolt_per_K": {"best conducting": {"300 K": [428, 237, 88, 28], "600 K": [530, 334, 158, 51], "900 K": [576, 396, 210, 72]}, "second": {"300 K": [425, 235, 92, 22], "600 K": [536, 341, 168, 57], "900 K": [281, 404, 224, 89]}, "third": {"300 K": [430, 239, 91, -7], "600 K": [530, 334, 155, 7], "900 K": [509, 384, 195, 29]}}, "conductivity_over_relaxation_time_1e18_per_ohm_m_s": {"300 K": [0.049, 0.47, 3.9, 21], "600 K": [0.04, 0.39, 3.5, 19], "900 K": [0.036, 0.32, 3.0, 18]}, "conductivity_over_relaxation_time_by_axis_1e18_per_ohm_m_s": {"best conducting": {"300 K": [0.09, 0.88, 7.3, 38], "600 K": [0.073, 0.72, 6.4, 36], "900 K": [0.063, 0.59, 5.4, 32]}, "second": {"300 K": [0.03, 0.29, 2.4, 16], "600 K": [0.025, 0.24, 2.2, 14], "900 K": [0.028, 0.21, 1.9, 13]}, "third": {"300 K": [0.026, 0.25, 2.2, 8.9], "600 K": [0.021, 0.21, 1.9, 7.9], "900 K": [0.019, 0.17, 1.5, 6.9]}}, "undoped_seebeck_coefficient_microvolt_per_K": {"600 K": -264, "900 K": -239}, "undoped_seebeck_coefficient_with_scattering_by_density_of_states_microvolt_per_K": {"600 K": -326, "900 K": -272}, "undoped_seebeck_coefficient_by_axis_microvolt_per_K": {"best conducting": {"600 K": -724, "900 K": -556}, "second": {"600 K": 589, "900 K": 426}, "third": {"600 K": -89, "900 K": -102}}, "undoped_conductivity_over_relaxation_time_1e18_per_ohm_m_s": {"600 K": 0.00053, "900 K": 0.02}, "undoped_conductivity_over_relaxation_time_by_axis_1e18_per_ohm_m_s": {"best conducting": {"600 K": 0.00092, "900 K": 0.036}, "second": {"600 K": 0.00045, "900 K": 0.015}, "third": {"600 K": 0.00023, "900 K": 0.0081}}, "undoped_carriers_of_each_sign_per_cm3": {"600 K": 4900000000000000.0, "900 K": 2e+17}, "fermi_level_below_the_valence_band_top_eV": {"300 K": [-0.06, 0.0, 0.11, 0.36], "600 K": [-0.19, -0.07, 0.08, 0.35], "900 K": [-0.34, -0.17, 0.03, 0.33]}, "conductivity_mass_in_electron_masses": {"300 K": [0.58, 0.59, 0.71, 1.4], "600 K": [0.71, 0.72, 0.81, 1.5], "900 K": [0.87, 0.88, 0.95, 1.6]}, "seebeck_mass_in_electron_masses": {"300 K": [0.6, 0.61, 0.68, 0.7], "600 K": [0.67, 0.68, 0.72, 0.78], "900 K": [0.73, 0.73, 0.76, 0.81]}, "highest_power_factor_over_relaxation_time_1e10_W_per_m_K2_s": {"300 K": 3.4, "600 K": 8.9, "900 K": 14}, "doping_at_that_power_factor_per_cm3": {"300 K": 5e+19, "600 K": 1e+20, "900 K": 2e+20}, "seebeck_coefficient_at_that_power_factor_microvolt_per_K": {"300 K": 130, "600 K": 142, "900 K": 156}, "gap_of_these_bands_eV": 0.92}, "structure": {"cell": {"a": 7.555, "b": 7.127, "c": 9.043, "beta": 107.29}, "sites": [["Ba", "2e", 0.1939, 0.25, 0.0459], ["Ba", "2e", 0.2152, 0.25, 0.5581], ["Sn", "2e", 0.7649, 0.25, 0.6876], ["Te", "2e", 0.5903, 0.25, 0.3791], ["Te", "2e", 0.6083, 0.25, 0.921], ["S", "4f", 0.0124, 0.0034, 0.2582]], "relaxed_in": "r²SCAN+rVV10", "starting_structure": "a guess, made by putting other elements into another crystal's structure, and relaxing or resizing it with learned potentials"}, "ground_state": {"method": "r²SCAN+rVV10", "program": "dft", "energy_above_hull_meV_per_atom": 0, "magnetic_order": "none"}, "notes_on_the_results": {"notes": ["The undoped crystal's own electrons and holes change the coefficient by 10 μV/K or more up to 10¹⁸ per cm³ at 900 K, and the second set's often at heavier doping and lower temperature too. Those values hang on the gap, and on giving electrons and holes the same relaxation time. r²SCAN usually makes a gap too narrow. HSE06 gives these bands a gap of 1.30 eV.", "The bands have a gap of 0.92 eV, against a gap of 1.01 eV without spin–orbit coupling.", "Within 0.3 eV of their top, the valence bands have maxima at Γ (one valley).", "The sums count the calculated bands' states within 1.2 eV of the band edges, with BoltzTraP2's limit on the Fermi function's argument (fd._FD_XMAX) set to 60. For the second set, our script finds the mean squared velocity at each energy in bins of 0.005 meV, on up to eight randomly shifted k-meshes.", "BoltzTraP2 interpolated the bands from 1,226 k-points that symmetry leaves distinct, and misses further points near the edges by about 1 meV. The crystal's lattice planes lie up to 8.6 Å apart, so each k-point near a band edge was put on a line of 12 across the zone, at right angles to those planes. As a check, the sums were repeated with lines of half as many, and with a Fourier series that is smoother from one line to the next, each time with other random shifts. That changes the given tables of Seebeck coefficients and conductivities by 5% or less, with a coefficient's size taken as at least 86 μV/K and at most 500.", "The undoped values hang on the gap, and the coefficient above all on the assumption that electrons and holes have the same relaxation time. At 600 K they hold only for a perfect crystal, since a real one's defects can outnumber so few carriers. At 300 K so few carriers cross the gap that they aren't given."]}, "run_times": {"this_property": ["r²SCAN single point (14 atoms, 24 k-points): 14 s on 4 vCPUs (AMD EPYC).", "r²SCAN single point (14 atoms, 90 k-points): 10 s on 16 vCPUs (AMD EPYC).", "r²SCAN single point with band energies (14 atoms, 24 k-points, bands at 76 k-points): 12 s on 16 vCPUs (AMD EPYC).", "r²SCAN single point with band energies, 2 runs (14 atoms, 24 k-points): 17 s (bands at 10 k-points) and 20 s (bands at 21 k-points) on 4 vCPUs (AMD EPYC).", "r²SCAN+SOC single point with band energies, 4 runs (14 atoms, 24 k-points): from 20 s (bands at 32 k-points) to 3.3 min (bands at 193 k-points) on 16 vCPUs, summing to 5.7 min.", "r²SCAN+SOC single point with band energies, 4 runs (14 atoms, 24 k-points, bands at 223 k-points): 2.6 to 5.7 min each on 16 vCPUs (Intel Xeon), summing to 15 min.", "BoltzTraP2, band interpolation and Boltzmann transport, 3 runs (14 atoms, 8 bands): from 19 s to 37 s (both of those: 1,226 irreducible k-points) on 4 vCPUs (AMD EPYC), summing to 90 s.", "BoltzTraP2, band interpolation and search for valleys (14 atoms, 8 bands, 340 irreducible k-points): 7 s on 4 vCPUs (AMD EPYC).", "Together these used 5.7 vCPU-hours."]}}